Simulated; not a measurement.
{"formula": "Na3RuO5", "space_group": "P3_121", "property": "effective masses", "method": {"name": "r²SCAN without spin–orbit coupling or phonons, as the bare bands' conductivity masses, averaged over each edge's carriers at 300 K", "program": "The DFT code and BoltzTraP2 26.3.1"}, "notes": ["A carrier's mass is the harmonic mean over directions.", "The distance to the next band is the least at one k-point, among the states within 0.1 eV of the edge.", "The moments are held in their order, which a real crystal may have lost at 300 K. Another order, even of nearly the same energy, can halve or double a heavy mass.", "Values are capped at 50 mₑ. A heavier mass is only rough, and the interpolation's noise can make it far too light.", "The remaining notes are on the crystal's structure and ground state.", "r²SCAN can choose the wrong magnetic order, or give one to a crystal that really has none."], "caution": "Some of these results are doubtful; see the notes after them.", "structure": {"cell": {"a": 5.485, "c": 13.36}, "sites": [["Na", "3a", 0.2701, 0, "1/3"], ["Na", "6c", 0.095, 0.3842, 0.919], ["Ru", "3b", 0.3913, 0, "5/6"], ["O", "3b", 0.7092, 0, "5/6"], ["O", "6c", 0.1665, 0.8373, 0.9408], ["O", "6c", 0.1683, 0.6622, 0.7693]], "relaxed_in": "r²SCAN", "starting_structure": "a guess, made by putting other elements into another crystal's structure, and relaxing or resizing it with learned potentials"}, "values": {"electron_mass_mₑ": 38, "electron_masses_by_direction_mₑ": {"in the ab plane": 26, "along c": "over 50"}, "electron_density_of_states_mass_mₑ": 21, "effective_density_of_conduction_states_at_300_K_per_cm3": 2.5e+21, "distance_to_the_next_conduction_band_of_its_spin_eV": 0.0, "hole_mass_mₑ": 28, "hole_masses_by_direction_mₑ": {"in the ab plane": 22, "along c": "over 50"}, "hole_density_of_states_mass_mₑ": 15, "effective_density_of_valence_states_at_300_K_per_cm3": 1.5e+21, "distance_to_the_next_valence_band_of_its_spin_eV": 0.0}, "ground_state": {"method": "r²SCAN", "program": "dft", "energy_above_hull_meV_per_atom": 20, "magnetic_order": "antiferromagnetic"}, "notes_on_the_results": {"notes": ["Electrons: 25.9 mₑ in the ab plane and over 780 along c, with a harmonic mean of 38.2. Their density-of-states mass, with all bands and valleys, is 21.4 mₑ. At the edge's own wavevector, the next band of its spin lies 0.08 eV higher. Among the states within 0.1 eV of the edge, that vertical distance falls to zero.", "Holes: 21.9 mₑ in the ab plane and 61 along c, with a harmonic mean of 27.9. Their density-of-states mass, with all bands and valleys, is 15.1 mₑ. At the edge's own wavevector, the next band of its spin lies 0.03 eV lower. Among the states within 0.1 eV of the edge, that vertical distance falls to zero.", "The gap of these bands, 0.71 eV, is well under HSE06's, 2.08, so their edges may be other states than the real ones, or have other shapes.", "The magnetic cell is twice as large as the crystal's primitive cell. That folds the bands, so the next band can be the same one, brought from another wavevector.", "The remaining notes are on the crystal's structure and ground state.", "Without a U, the gap in r²SCAN of a compound with moments on an open d shell can be several times too narrow.", "The ground state leaves out spin–orbit coupling, which is strong on Ru, and can change or remove the moments, and with them the order and any gap."], "on_the_method": {"known_error": "We have no test on magnets or on bands as narrow as its electrons' and holes', whose masses depend strongly on the functional, and whose real carriers often hop as small polarons."}}, "run_times": {"this_property": ["r²SCAN single point with band energies, 6 runs (54 atoms, 98 k-points, spin-polarised): from 1.8 min (bands at 19 k-points) to 13 min (bands at 160 k-points) on 16 vCPUs (Intel Xeon), summing to 52 min.", "BoltzTraP2, band interpolation and Boltzmann transport (54 atoms, 30 bands, 65 irreducible k-points): 6 s on 4 vCPUs (AMD EPYC).", "Together these used 14 vCPU-hours."]}}